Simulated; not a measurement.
{"material": "Fm-3m TaC(100) on P6₃/mmc WSe₂(0001)", "family": "metals on semiconductors and insulators", "design": {"substrate": "WSe2", "film": "TaC", "fit": 1}, "method": "One abrupt interface between two stoichiometric slabs in vacuum, at 0 K, with the film strained to the substrate. Indices are on the axes of each space group's standard setting. Each crystal was relaxed beforehand in r²SCAN+rVV10 in VASP. The learned potential PET-MAD ranked its faces and endings, and with D3 chose the arrangement, and but for magnetic metals and some other magnets set the film's thinning and inner displacements and each slab's far face, which DFT holds as they are. r²SCAN+rVV10 in our DFT code (PAW, 480 eV, dipole correction) relaxed up to 6 Å on each side of the interface, and the same atoms of each slab alone, for up to three pairs of endings. The values are those of the pair with the highest work of separation less the cost of its two cuts, which is the potential's less what the bare slabs gain in DFT. Band edges are those of the unstrained bulk crystals in HSE06, plus any spin–orbit shift from r²SCAN in VASP, lined up by the atoms' potentials in each slab's middle, and followed to the interface along any field there.", "check_against_measurements": {"summary": "The barriers were compared with published measurements on 249 pairs, whatever face was measured and with a pair's two barriers related by its measured gap, and were 0.45 eV off for electrons and 0.53 for holes (root mean square), with the largest misses on wide gaps. Their differences between two substrates under one metal beat predicting none, though for electrons only narrowly without the gaps of over 5 eV, but those between two metals on one substrate didn't: they were 0.44 eV off against 0.38, though 70% of those measured at 0.2 eV or more had the right sign. The works were compared with those of 62 pairs, mostly from liquid drops on ceramics or glass and then raised by 28% (the median by which the solid metals' calculated surface energies exceed their liquids' measured surface tensions), and were 0.76 J/m² too high on average, most of all on nitrides, SiC and diamond, and their differences were worse than predicting none (1.04 against 0.54 J/m²). The dipole is unchecked. Where two metals' barriers were calculated to differ by 0.65 eV or more, the measured difference was typically a third of that, so a ranking of metals is the calculation's, and may not hold in real contacts. The 25 electron barriers that were calculated at 0.6 eV or less, with 1.5 eV or more for holes, were 0.5 eV too low on average. About a fifth of the library was added after this comparison: most of its magnets, ordered alloys and semimetals, every crystal of over 24 atoms, and those with Pr, Nd or a noble gas. Eleven electron barriers with those metals, seven of them Cr's, were then 0.77 eV off, or 0.43 without Cr on BN, which was 2.2 eV too low. Three more were stopped unfinished.", "properties": {"electron barrier": {"bar": "missed, with an error in a change of substrate of 0.63 eV, against a bar of 0.40 and 1.31 for predicting no change", "least_change_taken_as_resolved": "0.65 eV"}, "hole barrier": {"bar": "missed, with an error in a change of substrate of 0.80 eV, against a bar of 0.40 and 1.71 for predicting no change", "least_change_taken_as_resolved": "0.8 eV"}}, "failed": {"a barrier's change between two metals on one substrate": "an error of 0.44 eV, against a bar of 0.40 and 0.38 for predicting no change", "work of separation": "an error in a change of 1.04 J/m², against a bar of 0.45 and 0.54 for predicting no change"}}, "warnings": ["Nothing tests how far the two crystals would react in time, or whether this interface could be grown. Other faces, endings or oxygen contents can give very different values."], "caution": "Some of these results are doubtful; see the notes after them.", "substrate": {"formula": "WSe2", "space_group": "P6_3/mmc", "lattice_lengths_A": [3.299, 3.299, 13.083], "face": "(0001)", "cells_in_the_ending": 1, "outer_planes_before_relaxing": "Se, W at 1.7 Å", "on_the_relaxed_bare_face": "each element's outermost atom lies at a depth of 0.0 Å for Se and 1.7 Å for W", "hse06_gap_eV": 1.42, "r2scan_rvv10_gap_without_spin_orbit_coupling_eV": 1.12, "spin_orbit_coupling_included": true, "bare_ionisation_energy_eV": 5.12, "bare_electron_affinity_eV": 3.7}, "film": {"formula": "TaC", "space_group": "Fm-3m", "lattice_lengths_A": [4.455, 4.455, 4.455], "face": "(100)", "cells_in_the_ending": 1, "outer_planes_before_relaxing": "TaC, TaC at 2.2 Å", "on_the_relaxed_bare_face": "each element's outermost atom lies at a depth of 0.0 Å for C and 0.2 Å for Ta", "note": "The lattice lengths are the unstrained crystal's, and the bare levels the strained film's.", "bare_work_function_eV": 3.78}, "fit": "7 cells of TaC(100) on 8 of WSe₂(0001), with [011] along [11-20], in 75.4 Å² and 180 atoms; the film is strained by +4.7% and +3.6% in the plane and −1.1% along its normal", "values": {"electron_barrier_eV": 0.28, "hole_barrier_eV": 1.13, "work_of_separation_J_per_m2": 0.61, "shortest_distance_across_A": 2.96, "interface_dipole_eV": -0.21}, "standard_errors": {}, "definitions": {"electron_barrier_eV": "The substrate's conduction edge less the Fermi level.", "hole_barrier_eV": "The Fermi level less the substrate's valence edge.", "work_of_separation_J_per_m2": "The energy to part the interface into two relaxed slabs, with the film still strained.", "shortest_distance_across_A": "The shortest distance between an atom of the substrate and one of the film.", "interface_dipole_eV": "How far joining raises the film's levels against the substrate's, from where a common vacuum level puts them."}, "search": ["the learned potential PET-MAD, with D3's dispersion, relaxed 32 placings, and has a work of separation of 0.65 J/m² for this one", "WSe₂ ends, before relaxing and in one cell of its face, in Se, W at 1.7 Å", "TaC ends, before relaxing and in one cell of its face, in TaC, TaC at 2.2 Å"], "other_endings": [], "bonding": "shortest distance across 2.96 Å (Ta–Se, the film's atom first); contacts within 1.17 times their covalent radii and 0.7 Å of both atoms' shortest: Ta–Se 6.6 per nm² at 2.96–3.29 Å", "structure": {"cell_A": [[3.299, 0.0, 0.0], [0.0, 22.858, 0.0], [0.0, 0.0, 50.4]], "symbols": "Se W Se Se W Se Se W Se Se W Se Se W Se Se W Se Se W Se Se W Se Se W Se Se W Se Se W Se Se W Se Se W Se Se W Se Se W Se Se W Se Se W Se Se W Se Se W Se Se W Se Se W Se Se W Se Se W Se Se W Se Se W Se Se W Se Se W Se Se W Se Se W Se Se W Se Se W Se Se W Se Ta C Ta C Ta C Ta C Ta C Ta C Ta C Ta C Ta C Ta C Ta C Ta C Ta C Ta C Ta C Ta C Ta C Ta C Ta C Ta C Ta C Ta C Ta C Ta C Ta C Ta C Ta C Ta C Ta C Ta C Ta C Ta C Ta C Ta C Ta C Ta C Ta C Ta C Ta C Ta C Ta C Ta C", "substrate_atoms": 96, "positions_from_the_learned_potential_A": [[1.66, 0.95, 6.59], [0.0, 1.9, 8.26], [1.65, 0.95, 9.92], [3.3, 1.9, 13.23], [1.65, 0.95, 14.9], [3.3, 1.9, 16.57], [1.65, 0.95, 19.78], [3.3, 1.9, 21.44], [1.65, 0.95, 23.11], [3.27, 1.91, 26.21], [1.62, 0.97, 27.88], [3.26, 1.91, 29.53], [0.01, 3.8, 6.59], [1.65, 4.76, 8.26], [0.0, 3.8, 9.92], [1.65, 4.76, 13.23], [3.3, 3.81, 14.9], [1.65, 4.76, 16.57], [3.3, 3.81, 19.78], [1.65, 4.76, 21.44], [3.3, 3.81, 23.11], [1.63, 4.81, 26.26], [3.28, 3.8, 27.89], [1.63, 4.67, 29.59], [1.66, 6.66, 6.59], [0.0, 7.61, 8.26], [1.65, 6.66, 9.92], [-0.0, 7.62, 13.23], [1.65, 6.67, 14.9], [-0.0, 7.62, 16.57], [1.65, 6.67, 19.78], [-0.0, 7.62, 21.44], [1.65, 6.67, 23.11], [3.26, 7.68, 26.41], [1.61, 6.64, 28.02], [3.25, 7.49, 29.73], [0.01, 9.52, 6.59], [1.65, 10.47, 8.26], [0.0, 9.52, 9.92], [1.65, 10.48, 13.23], [3.3, 9.52, 14.9], [1.65, 10.48, 16.57], [3.3, 9.52, 19.78], [1.65, 10.48, 21.44], [3.3, 9.52, 23.11], [1.63, 10.51, 26.57], [3.29, 9.49, 28.19], [1.66, 10.39, 29.89], [1.66, 12.37, 6.59], [0.0, 13.33, 8.26], [1.65, 12.37, 9.92], [-0.0, 13.33, 13.23], [1.65, 12.38, 14.9], [-0.0, 13.33, 16.57], [1.65, 12.38, 19.78], [-0.0, 13.33, 21.44], [1.65, 12.38, 23.11], [3.25, 13.34, 26.64], [1.59, 12.37, 28.29], [3.22, 13.35, 29.94], [0.01, 15.23, 6.59], [1.65, 16.18, 8.26], [0.0, 15.23, 9.92], [1.65, 16.19, 13.23], [-0.0, 15.24, 14.9], [1.65, 16.19, 16.57], [-0.0, 15.24, 19.78], [1.65, 16.19, 21.44], [-0.0, 15.24, 23.11], [1.64, 16.16, 26.59], [3.29, 15.27, 28.29], [1.66, 16.31, 29.91], [1.66, 18.09, 6.59], [0.0, 19.04, 8.26], [1.65, 18.09, 9.92], [3.3, 19.05, 13.23], [1.65, 18.1, 14.9], [3.3, 19.05, 16.57], [1.65, 18.1, 19.78], [3.3, 19.05, 21.44], [1.65, 18.1, 23.11], [3.27, 19.0, 26.44], [1.62, 18.15, 28.16], [3.25, 19.19, 29.76], [0.01, 20.95, 6.59], [1.65, 21.9, 8.26], [0.0, 20.95, 9.92], [1.65, 21.91, 13.23], [3.3, 20.95, 14.9], [1.65, 21.91, 16.57], [3.3, 20.95, 19.78], [1.65, 21.91, 21.44], [3.3, 20.95, 23.11], [1.63, 21.87, 26.29], [3.28, 20.99, 28.0], [1.64, 22.01, 29.61], [0.67, 11.68, 43.61], [2.32, 10.05, 43.81], [2.32, 13.31, 41.51], [0.67, 11.68, 41.57], [0.67, 11.68, 39.35], [2.32, 13.31, 39.35], [2.35, 13.32, 37.14], [0.67, 11.69, 37.17], [0.66, 11.66, 34.99], [2.34, 13.31, 34.93], [2.48, 13.32, 32.87], [0.67, 11.69, 32.73], [0.67, 8.42, 43.61], [2.32, 6.78, 43.81], [2.32, 10.05, 41.51], [0.67, 8.42, 41.57], [0.67, 8.42, 39.35], [2.32, 10.05, 39.35], [2.3, 10.04, 37.14], [0.67, 8.42, 37.17], [0.66, 8.46, 34.99], [2.31, 10.06, 34.92], [2.16, 10.06, 32.85], [0.67, 8.43, 32.72], [0.67, 5.15, 43.61], [2.32, 3.52, 43.81], [2.32, 6.78, 41.51], [0.67, 5.15, 41.57], [0.67, 5.15, 39.35], [2.32, 6.78, 39.35], [2.33, 6.78, 37.14], [0.67, 5.16, 37.16], [0.68, 5.15, 34.99], [2.33, 6.79, 34.92], [2.43, 6.79, 32.88], [0.67, 5.16, 32.71], [0.67, 1.89, 43.61], [2.32, 0.25, 43.81], [2.32, 3.52, 41.51], [0.67, 1.88, 41.57], [0.67, 1.88, 39.35], [2.32, 3.52, 39.35], [2.31, 3.53, 37.14], [0.67, 1.88, 37.16], [0.65, 1.89, 34.99], [2.32, 3.52, 34.92], [2.28, 3.52, 32.88], [0.68, 1.88, 32.71], [0.67, 21.48, 43.61], [2.32, 19.84, 43.81], [2.32, 0.25, 41.51], [0.67, 21.48, 41.57], [0.67, 21.48, 39.35], [2.32, 0.25, 39.35], [2.31, 0.24, 37.14], [0.67, 21.48, 37.17], [0.69, 21.47, 34.99], [2.32, 0.25, 34.92], [2.29, 0.25, 32.88], [0.67, 21.47, 32.71], [0.67, 18.21, 43.61], [2.32, 16.58, 43.81], [2.32, 19.84, 41.51], [0.67, 18.21, 41.57], [0.67, 18.21, 39.35], [2.32, 19.84, 39.35], [2.34, 19.86, 37.14], [0.67, 18.21, 37.17], [0.65, 18.17, 34.99], [2.33, 19.83, 34.93], [2.42, 19.85, 32.88], [0.66, 18.2, 32.72], [0.67, 14.95, 43.61], [2.32, 13.31, 43.81], [2.32, 16.58, 41.51], [0.67, 14.95, 41.57], [0.67, 14.95, 39.35], [2.32, 16.58, 39.35], [2.29, 16.56, 37.14], [0.67, 14.94, 37.17], [0.68, 14.96, 34.99], [2.31, 16.57, 34.93], [2.16, 16.58, 32.85], [0.67, 14.94, 32.73]], "relaxed_positions_A": [[1.66, 0.95, 6.59], [0.0, 1.9, 8.26], [1.65, 0.95, 9.92], [3.3, 1.9, 13.23], [1.65, 0.95, 14.9], [3.3, 1.9, 16.57], [1.65, 0.95, 19.78], [3.3, 1.9, 21.44], [1.65, 0.95, 23.11], [3.25, 1.91, 26.17], [1.6, 0.97, 27.84], [3.25, 1.9, 29.51], [0.01, 3.8, 6.59], [1.65, 4.76, 8.26], [0.0, 3.8, 9.92], [1.65, 4.76, 13.23], [3.3, 3.81, 14.9], [1.65, 4.76, 16.57], [3.3, 3.81, 19.78], [1.65, 4.76, 21.44], [3.3, 3.81, 23.11], [1.62, 4.81, 26.23], [3.27, 3.8, 27.86], [1.62, 4.65, 29.57], [1.66, 6.66, 6.59], [0.0, 7.61, 8.26], [1.65, 6.66, 9.92], [0.0, 7.62, 13.23], [1.65, 6.67, 14.9], [0.0, 7.62, 16.57], [1.65, 6.67, 19.78], [0.0, 7.62, 21.44], [1.65, 6.67, 23.11], [3.25, 7.68, 26.39], [1.59, 6.63, 28.0], [3.23, 7.46, 29.72], [0.01, 9.52, 6.59], [1.65, 10.47, 8.26], [0.0, 9.52, 9.92], [1.65, 10.48, 13.23], [3.3, 9.52, 14.9], [1.65, 10.48, 16.57], [3.3, 9.52, 19.78], [1.65, 10.48, 21.44], [3.3, 9.52, 23.11], [1.62, 10.51, 26.57], [3.28, 9.48, 28.19], [1.65, 10.36, 29.9], [1.66, 12.37, 6.59], [0.0, 13.33, 8.26], [1.65, 12.37, 9.92], [0.0, 13.33, 13.23], [1.65, 12.38, 14.9], [0.0, 13.33, 16.57], [1.65, 12.38, 19.78], [0.0, 13.33, 21.44], [1.65, 12.38, 23.11], [3.23, 13.33, 26.65], [1.58, 12.35, 28.3], [3.2, 13.33, 29.96], [0.01, 15.23, 6.59], [1.65, 16.18, 8.26], [0.0, 15.23, 9.92], [1.65, 16.19, 13.23], [0.0, 15.24, 14.9], [1.65, 16.19, 16.57], [0.0, 15.24, 19.78], [1.65, 16.19, 21.44], [0.0, 15.24, 23.11], [1.62, 16.15, 26.6], [3.27, 15.26, 28.3], [1.65, 16.3, 29.92], [1.66, 18.09, 6.59], [0.0, 19.04, 8.26], [1.65, 18.09, 9.92], [3.3, 19.05, 13.23], [1.65, 18.1, 14.9], [3.3, 19.05, 16.57], [1.65, 18.1, 19.78], [3.3, 19.05, 21.44], [1.65, 18.1, 23.11], [3.24, 18.99, 26.43], [1.59, 18.14, 28.16], [3.22, 19.21, 29.76], [0.01, 20.95, 6.59], [1.65, 21.9, 8.26], [0.0, 20.95, 9.92], [1.65, 21.91, 13.23], [3.3, 20.95, 14.9], [1.65, 21.91, 16.57], [3.3, 20.95, 19.78], [1.65, 21.91, 21.44], [3.3, 20.95, 23.11], [1.61, 21.86, 26.26], [3.26, 20.99, 27.97], [1.62, 22.02, 29.6], [0.69, 11.68, 43.58], [2.34, 10.05, 43.78], [2.34, 13.31, 41.48], [0.69, 11.68, 41.55], [0.69, 11.68, 39.33], [2.34, 13.31, 39.33], [2.38, 13.32, 37.11], [0.68, 11.69, 37.14], [0.68, 11.62, 34.96], [2.36, 13.31, 34.93], [2.53, 13.32, 32.86], [0.69, 11.7, 32.72], [0.69, 8.42, 43.58], [2.34, 6.78, 43.78], [2.34, 10.05, 41.48], [0.69, 8.42, 41.55], [0.69, 8.42, 39.33], [2.34, 10.05, 39.33], [2.29, 10.06, 37.11], [0.69, 8.41, 37.14], [0.65, 8.49, 34.96], [2.31, 10.05, 34.93], [2.14, 10.06, 32.83], [0.7, 8.41, 32.72], [0.69, 5.15, 43.58], [2.34, 3.52, 43.78], [2.34, 6.78, 41.48], [0.69, 5.15, 41.55], [0.69, 5.15, 39.33], [2.34, 6.78, 39.33], [2.37, 6.77, 37.1], [0.69, 5.16, 37.14], [0.73, 5.12, 34.96], [2.36, 6.79, 34.91], [2.5, 6.78, 32.86], [0.68, 5.16, 32.71], [0.69, 1.89, 43.58], [2.34, 0.25, 43.78], [2.34, 3.52, 41.48], [0.69, 1.88, 41.55], [0.69, 1.88, 39.33], [2.34, 3.52, 39.33], [2.32, 3.54, 37.1], [0.69, 1.88, 37.14], [0.64, 1.9, 34.96], [2.33, 3.51, 34.92], [2.26, 3.52, 32.86], [0.72, 1.88, 32.71], [0.69, 21.48, 43.58], [2.34, 19.85, 43.78], [2.34, 0.25, 41.48], [0.69, 21.48, 41.55], [0.69, 21.48, 39.33], [2.34, 0.25, 39.33], [2.33, 0.22, 37.11], [0.69, 21.47, 37.14], [0.74, 21.49, 34.96], [2.33, 0.26, 34.92], [2.29, 0.24, 32.86], [0.68, 21.47, 32.72], [0.69, 18.22, 43.58], [2.34, 16.58, 43.78], [2.34, 19.84, 41.48], [0.69, 18.21, 41.55], [0.69, 18.21, 39.33], [2.34, 19.84, 39.33], [2.36, 19.86, 37.11], [0.69, 18.22, 37.14], [0.65, 18.15, 34.96], [2.36, 19.84, 34.92], [2.49, 19.85, 32.86], [0.7, 18.22, 32.72], [0.69, 14.95, 43.58], [2.34, 13.31, 43.78], [2.34, 16.58, 41.48], [0.69, 14.95, 41.55], [0.69, 14.95, 39.33], [2.34, 16.58, 39.33], [2.3, 16.56, 37.11], [0.69, 14.94, 37.15], [0.68, 15.01, 34.96], [2.32, 16.58, 34.93], [2.15, 16.57, 32.83], [0.68, 14.94, 32.73]], "largest_force_eV_per_A": 0.067}, "notes_on_the_results": {"known_limit": "Against measurements of liquid metals on crystals with a gap, this method's works of separation did worse than predicting no change. They are those of ideal, clean faces, and can be many times the measured ones, above all on diamond, SiC and nitrides. "}, "run_times": ["structure search with the learned potential PET-MAD and D3 (180 atoms): 199 s on 16 vCPUs (AMD EPYC).", "r²SCAN+rVV10 potentials and edges of a bulk crystal in our DFT code (6 atoms): 6 s on 16 vCPUs (AMD EPYC).", "HSE06 band edges of a bulk crystal in our DFT code (6 atoms): 15 s on 16 vCPUs (AMD EPYC).", "r²SCAN+rVV10 relaxation of a slab in our DFT code, 3 runs (84 to 180 atoms): 107 to 1,853 s each on 16 vCPUs (AMD EPYC, Intel Xeon).", "r²SCAN+rVV10 single point of a slab in our DFT code (180 atoms): 450 s on 60 vCPUs (AMD EPYC).", "r²SCAN+rVV10 single point of a slab in our DFT code, 2 runs (84 to 96 atoms): 28 to 178 s each on 16 vCPUs (AMD EPYC)."]}